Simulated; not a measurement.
{"series": "The 180° wall on (100), with the tetragonal pattern kept and the polar layers in register, moving so that each oxygen stays within its own tetrahedron of cations, in bulk HfO₂ that is strained across its polar axis", "what_changes": "the biaxial strain", "about": "These values are gathered from the members' own records, and the series may have further members that aren't given here. A pair of members is compared in the methods that have both. The methods disagree on it if two put it in opposite orders, each by more than any stated margin, and it's otherwise too close to tell if one is within that margin. Signs are counted likewise. A percentage is null where the mean size is within the margin. Agreement between methods doesn't show that they're right.", "quantities": [{"quantity": "the wall's energy, in mJ/m²", "methods_and_checks": ["Plane-wave PAW DFT at 0 K in the DFT code. r²SCAN+rVV10, r²SCAN and PBEsol each have their own structures, and the LDA and HSE06 are single points on the first's, scaled to their own lattices. No directly measured wall energy was found to check these against."], "members": [{"member": "−3%", "r²SCAN+rVV10": 349.5, "r²SCAN": 325.7, "PBEsol": 303.6, "LDA": 319.8, "HSE06": 292.4}, {"member": "−2%", "r²SCAN+rVV10": 324.7, "r²SCAN": 299.6, "PBEsol": 281.3, "LDA": 300.6, "HSE06": 267.8}, {"member": "−1%", "r²SCAN+rVV10": 300.6, "r²SCAN": 274.0, "PBEsol": 260.3, "LDA": 282.8, "HSE06": 244.1}, {"member": "0%", "r²SCAN+rVV10": 275.9, "r²SCAN": 247.8, "PBEsol": 239.3, "LDA": 265.4, "HSE06": 219.9}, {"member": "+1%", "r²SCAN+rVV10": 249.4, "r²SCAN": 219.7, "PBEsol": 216.9, "LDA": 247.4, "HSE06": 194.2}, {"member": "+2%", "note": "So this form may be only metastable.", "r²SCAN": 188.6, "PBEsol": 191.6, "LDA": 227.0, "HSE06": 166.5}]}, {"quantity": "the barrier to one step of the whole wall, in mJ/m²", "methods_and_checks": ["Plane-wave PAW DFT at 0 K in the DFT code. r²SCAN+rVV10, r²SCAN and PBEsol each have their own structures, and the LDA and HSE06 are single points on the first's, scaled to their own lattices. These barriers are for a periodic cell, and none has been checked against a measurement. In AlN eight defects' effects on one changed by 100% of their mean size, on average, in a cell of twice the area."], "members": [{"member": "−3%", "r²SCAN+rVV10": 70.9, "r²SCAN": 74.5, "PBEsol": 78.3, "LDA": 77.2, "HSE06": 75.2}, {"member": "−2%", "r²SCAN+rVV10": 84.5, "r²SCAN": 89.8, "PBEsol": 91.7, "LDA": 89.0, "HSE06": 88.8}, {"member": "−1%", "r²SCAN+rVV10": 99.7, "r²SCAN": 102.8, "PBEsol": 105.0, "LDA": 104.4, "HSE06": 105.3}, {"member": "0%", "r²SCAN+rVV10": 112.8, "r²SCAN": 116.1, "PBEsol": 117.4, "LDA": 119.0, "HSE06": 118.9}, {"member": "+1%", "r²SCAN+rVV10": 121.5, "r²SCAN": 124.3, "PBEsol": 126.6, "LDA": 130.9, "HSE06": 127.2}, {"member": "+2%", "note": "So this form may be only metastable.", "r²SCAN+rVV10": 127.6, "r²SCAN": 126.5, "PBEsol": 130.6, "LDA": 143.9, "HSE06": 131.3}], "agreement": {"margin": 2.0, "all methods": {"on_each_member's_sign": {"agree": 6, "disagree": 0}, "on_each_pair's_order": {"agree": 15, "disagree": 0}}, "r²SCAN against r²SCAN+rVV10": {"on_each_member's_sign": {"agree": 6, "disagree": 0}, "on_each_pair's_order": {"agree": 15, "disagree": 0}, "mean_difference": 2.83, "mean_absolute_difference_as_percent_of_the_mean_size": 3.1, "mean_absolute_difference_in_changes_between_members_as_percent_of_their_mean_size": 8.5}, "PBEsol against r²SCAN+rVV10": {"on_each_member's_sign": {"agree": 6, "disagree": 0}, "on_each_pair's_order": {"agree": 15, "disagree": 0}, "mean_difference": 5.43, "mean_absolute_difference_as_percent_of_the_mean_size": 5.3, "mean_absolute_difference_in_changes_between_members_as_percent_of_their_mean_size": 7.4}, "LDA against r²SCAN+rVV10": {"on_each_member's_sign": {"agree": 6, "disagree": 0}, "on_each_pair's_order": {"agree": 15, "disagree": 0}, "mean_difference": 7.9, "mean_absolute_difference_as_percent_of_the_mean_size": 7.7, "mean_absolute_difference_in_changes_between_members_as_percent_of_their_mean_size": 18.0}, "HSE06 against r²SCAN+rVV10": {"on_each_member's_sign": {"agree": 6, "disagree": 0}, "on_each_pair's_order": {"agree": 15, "disagree": 0}, "mean_difference": 4.95, "mean_absolute_difference_as_percent_of_the_mean_size": 4.8, "mean_absolute_difference_in_changes_between_members_as_percent_of_their_mean_size": 4.3}}}]}